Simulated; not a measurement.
{"material": "P4/ncc Sr₃SiO₅(110) on P6₃/mmc MoS₂(0001)", "family": "junctions of semiconductors and insulators", "design": {"substrate": "MoS2", "film": "Sr3SiO5", "fit": 1}, "method": "One abrupt interface between two stoichiometric slabs in vacuum, at 0 K, with the film strained to the substrate. Indices are on the axes of each space group's standard setting. Each crystal was relaxed beforehand in r²SCAN+rVV10 in VASP. The learned potential PET-MAD ranked its faces and endings, and with D3 chose the arrangement, and but for magnetic metals and some other magnets set the film's thinning and inner displacements and each slab's far face, which DFT holds as they are. r²SCAN+rVV10 in our DFT code (PAW, 480 eV, dipole correction) relaxed up to 6 Å on each side of the interface, and the same atoms of each slab alone, for up to three pairs of endings. The values are those of the pair with the highest work of separation less the cost of its two cuts, which is the potential's less what the bare slabs gain in DFT. Band edges are those of the unstrained bulk crystals in HSE06, plus any spin–orbit shift from r²SCAN in VASP, lined up by the atoms' potentials in each slab's middle, and followed to the interface along any field there.", "check_against_measurements": {"summary": "The valence offsets were compared with published measurements on 103 pairs, whatever face was measured, and the conduction offsets on 40, many of them derived from measured gaps. They were 0.91 and 0.93 eV off (root mean square). Half of the valence offsets were within 0.38 eV, but 19 missed by over 1 eV, and the worst by 3.9 eV. Sorted afterwards, those with a face that is said to be made neutral by a partly filled plane, or with a warning of a field, did no better than predicting no change, and those with a gap of over 6 eV were about 1.2 eV off. The work and the dipole are unchecked. About a fifth of the library was added after this comparison: most of its magnets, ordered alloys and semimetals, every crystal of over 24 atoms, and those with Pr, Nd or a noble gas.", "properties": {"valence offset": {"bar": "missed, with a mean error in a change of 0.92 eV, against a bar of 0.35 and 1.76 for predicting no change", "least_change_taken_as_resolved": "0.95 eV"}, "conduction offset": {"bar": "missed, with a mean error in a change of 0.70 eV, against a bar of 0.35 and 1.42 for predicting no change", "least_change_taken_as_resolved": "0.95 eV"}}}, "warnings": ["Only those faces of Sr₃SiO₅ that have small cells were tried, so it may have one of lower energy.", "Nothing tests how far the two crystals would react in time, or whether this interface could be grown. Other faces, endings or oxygen contents can give very different values."], "caution": "Some of these results are doubtful; see the notes after them.", "substrate": {"formula": "MoS2", "space_group": "P6_3/mmc", "lattice_lengths_A": [3.175, 3.175, 12.402], "face": "(0001)", "cells_in_the_ending": 1, "outer_planes_before_relaxing": "S, Mo at 1.6 Å", "on_the_relaxed_bare_face": "each element's outermost atom lies at a depth of 0.0 Å for S and 1.6 Å for Mo", "hse06_gap_eV": 1.45, "r2scan_rvv10_gap_without_spin_orbit_coupling_eV": 1.01, "spin_orbit_coupling_included": true, "bare_ionisation_energy_eV": 5.73, "bare_electron_affinity_eV": 4.29}, "film": {"formula": "Sr3SiO5", "space_group": "P4/ncc", "lattice_lengths_A": [6.902, 6.902, 10.787], "face": "(110)", "cells_in_the_ending": 1, "outer_planes_before_relaxing": "Sr₂O₂, Sr₂ at 0.6 Å, O₄ at 1.2 Å, Sr₄Si₄O₄ at 2.4 Å (the cut goes through a plane of Sr₄O₄, and leaves it partly filled, with Sr₂O₂)", "on_the_relaxed_bare_face": "each element's outermost atom lies at a depth of 0.0 Å for O, 0.2 Å for Sr and 2.3 Å for Si", "note": "The lattice lengths are the unstrained crystal's, and the bare levels the strained film's.", "hse06_gap_eV": 5.61, "r2scan_rvv10_gap_without_spin_orbit_coupling_eV": 4.64, "spin_orbit_coupling_included": true, "bare_ionisation_energy_eV": 4.78, "bare_electron_affinity_eV": -0.83}, "fit": "1 cell of Sr₃SiO₅(110) on 12 of MoS₂(0001), with [1-10] along [1-210], in 104.7 Å² and 288 atoms; the film is strained by +1.9% and −2.4% in the plane and −0.1% along its normal", "values": {"valence_offset_eV": 0.1, "conduction_offset_eV": 4.26, "work_of_separation_J_per_m2": 0.4, "shortest_distance_across_A": 2.81, "interface_dipole_eV": -0.85, "alignment": "between types I and II, as the two valence edges are nearly level"}, "standard_errors": {"work_of_separation_J_per_m2": 0.02, "valence_offset_eV": 0.21, "conduction_offset_eV": 0.21, "interface_dipole_eV": 0.21, "shortest_distance_across_A": 0.05}, "definitions": {"valence_offset_eV": "The film's valence edge less the substrate's.", "conduction_offset_eV": "The film's conduction edge less the substrate's.", "work_of_separation_J_per_m2": "The energy to part the interface into two relaxed slabs, with the film still strained.", "shortest_distance_across_A": "The shortest distance between an atom of the substrate and one of the film.", "interface_dipole_eV": "How far joining raises the film's levels against the substrate's, from where a common vacuum level puts them.", "standard_errors": "Rough allowances for tied endings, a field in a slab, charge in r²SCAN's bands or a semimetal's gap on the k-mesh. They aren't statistical, and leave out the method's own error."}, "search": ["the learned potential PET-MAD, with D3's dispersion, relaxed 32 placings of 2 pairs of endings, and has a work of separation of 0.59 J/m² for this one", "MoS₂ ends, before relaxing and in one cell of its face, in S, Mo at 1.6 Å", "Sr₃SiO₅ ends, before relaxing and in one cell of its face, in Sr₂O₂, Sr₂ at 0.6 Å, O₄ at 1.2 Å, Sr₄Si₄O₄ at 2.4 Å (the cut goes through a plane of Sr₄O₄, and leaves it partly filled, with Sr₂O₂)"], "other_endings": ["in the same DFT with Sr₃SiO₅ ending in Sr, Sr₂O₂ at 0.6 Å, Sr at 1.3 Å, O₄ at 1.8 Å (the cut goes through a plane of Sr₂, and leaves it partly filled, with Sr), which ranks 0.06 J/m² behind: valence offset +0.51 eV, conduction offset +4.68 eV, dipole −1.27 eV and work of separation 0.35 J/m², with a bare ionisation energy of 3.95 eV for Sr₃SiO₅ and Sr–S nearest across (its joined cell's furthest atom, of Sr, moved 0.57 Å; less sure, for charge in r²SCAN's own bands and states deep in a bare slab's gap)", "another pair of endings ties with the first, in this ranking or in the potential's alone, so its values could have come first"], "bonding": "shortest distance across 2.81 Å (O–S, the film's atom first); contacts within 1.17 times their covalent radii and 0.7 Å of both atoms' shortest: Sr–S 8.6 per nm² at 3.12–3.49 Å", "structure": {"cell_A": [[-4.762, -8.248, 0.0], [9.524, -5.499, 0.0], [0.0, 0.0, 57.6]], "symbols": "S Mo S S Mo S S Mo S S Mo S S Mo S S Mo S S Mo S S Mo S S Mo S S Mo S S Mo S S Mo S S Mo S S Mo S S Mo S S Mo S S Mo S S Mo S S Mo S S Mo S S Mo S S Mo S S Mo S S Mo S S Mo S S Mo S S Mo S S Mo S S Mo S S Mo S S Mo S S Mo S S Mo S S Mo S S Mo S S Mo S S Mo S S Mo S S Mo S S Mo S S Mo S S Mo S S Mo S S Mo S S Mo S S Mo S S Mo S S Mo S Sr Sr O O Sr Sr O O O O O O O O Sr Sr Sr Sr Si Si Si Si O O O O O O O O Sr Sr Sr Sr Sr Sr O O O O Sr Sr O O O O O O O O Sr Sr Sr Sr Si Si Si Si O O O O O O O O Sr Sr Sr Sr Sr Sr O O O O Sr Sr O O O O O O O O Sr Sr Sr Sr Si Si Si Si O O O O O O O O Sr Sr Sr Sr Sr Sr O O O O Sr Sr O O O O O O O O Sr Sr Sr Sr Si Si Si Si O O O O O O O O Sr Sr Sr Sr O O", "substrate_atoms": 144, "positions_from_the_learned_potential_A": [[-0.0, -7.33, 7.15], [-1.59, -6.42, 8.71], [-0.0, -7.33, 10.26], [-1.59, -6.42, 13.31], [0.0, -7.33, 14.87], [-1.59, -6.42, 16.43], [0.0, -7.33, 19.52], [-1.59, -6.42, 21.07], [0.0, -7.33, 22.63], [-1.57, -6.42, 25.64], [0.02, -7.34, 27.2], [-1.56, -6.4, 28.75], [-1.59, -4.58, 7.15], [6.35, -9.16, 8.71], [-1.59, -4.58, 10.26], [6.35, -9.16, 13.31], [-1.59, -4.58, 14.87], [6.35, -9.16, 16.43], [-1.59, -4.58, 19.52], [6.35, -9.16, 21.07], [-1.59, -4.58, 22.63], [6.36, -9.16, 25.64], [-1.56, -4.58, 27.18], [6.37, -9.15, 28.75], [4.76, -10.08, 7.15], [3.17, -9.16, 8.71], [4.76, -10.08, 10.26], [3.17, -9.16, 13.31], [4.76, -10.08, 14.87], [3.17, -9.16, 16.43], [4.76, -10.08, 19.52], [3.17, -9.16, 21.07], [4.76, -10.08, 22.63], [3.19, -9.17, 25.64], [4.78, -10.08, 27.21], [3.18, -9.16, 28.75], [3.17, -7.33, 7.15], [1.59, -6.42, 8.71], [3.17, -7.33, 10.26], [1.59, -6.42, 13.31], [3.17, -7.33, 14.87], [1.59, -6.42, 16.43], [3.17, -7.33, 19.52], [1.59, -6.42, 21.07], [3.17, -7.33, 22.63], [1.6, -6.41, 25.63], [3.2, -7.33, 27.19], [1.6, -6.4, 28.73], [1.59, -4.58, 7.15], [-0.0, -3.67, 8.71], [1.59, -4.58, 10.26], [0.0, -3.67, 13.31], [1.59, -4.58, 14.87], [0.0, -3.67, 16.43], [1.59, -4.58, 19.52], [0.0, -3.67, 21.07], [1.59, -4.58, 22.63], [0.02, -3.64, 25.63], [1.61, -4.57, 27.19], [0.03, -3.63, 28.72], [-0.0, -1.83, 7.15], [7.93, -6.42, 8.71], [-0.0, -1.83, 10.26], [7.94, -6.42, 13.31], [0.0, -1.83, 14.87], [7.94, -6.42, 16.43], [0.0, -1.83, 19.52], [7.94, -6.42, 21.07], [0.0, -1.83, 22.63], [7.96, -6.4, 25.63], [0.02, -1.8, 27.18], [7.96, -6.41, 28.76], [6.35, -7.33, 7.15], [4.76, -6.42, 8.71], [6.35, -7.33, 10.26], [4.76, -6.42, 13.31], [6.35, -7.33, 14.87], [4.76, -6.42, 16.43], [6.35, -7.33, 19.52], [4.76, -6.42, 21.07], [6.35, -7.33, 22.63], [4.79, -6.4, 25.64], [6.38, -7.32, 27.2], [4.79, -6.4, 28.74], [4.76, -4.58, 7.15], [3.17, -3.67, 8.71], [4.76, -4.58, 10.26], [3.17, -3.67, 13.31], [4.76, -4.58, 14.87], [3.17, -3.67, 16.43], [4.76, -4.58, 19.52], [3.17, -3.67, 21.07], [4.76, -4.58, 22.63], [3.21, -3.65, 25.64], [4.8, -4.57, 27.19], [3.21, -3.66, 28.73], [-1.59, -10.08, 7.15], [1.59, -0.92, 8.71], [-1.59, -10.08, 10.26], [1.59, -0.92, 13.31], [-1.59, -10.08, 14.87], [1.59, -0.92, 16.43], [-1.59, -10.08, 19.52], [1.59, -0.92, 21.07], [-1.59, -10.08, 22.63], [-3.14, -9.15, 25.64], [-1.56, -10.07, 27.2], [-3.15, -9.16, 28.75], [-3.18, -7.33, 7.15], [4.76, -11.91, 8.71], [-3.18, -7.33, 10.26], [4.76, -11.91, 13.31], [-3.17, -7.33, 14.87], [4.76, -11.91, 16.43], [-3.17, -7.33, 19.52], [4.76, -11.91, 21.07], [-3.17, -7.33, 22.63], [4.79, -11.91, 25.66], [-3.15, -7.33, 27.21], [4.79, -11.92, 28.76], [3.17, -12.83, 7.15], [6.35, -3.67, 8.71], [3.17, -12.83, 10.26], [6.35, -3.67, 13.31], [3.17, -12.83, 14.87], [6.35, -3.67, 16.43], [3.17, -12.83, 19.52], [6.35, -3.67, 21.07], [3.17, -12.83, 22.63], [1.62, -11.91, 25.64], [3.19, -12.83, 27.2], [1.61, -11.91, 28.76], [1.59, -10.08, 7.15], [-0.0, -9.16, 8.71], [1.59, -10.08, 10.26], [0.0, -9.16, 13.31], [1.59, -10.08, 14.87], [0.0, -9.16, 16.43], [1.59, -10.08, 19.52], [0.0, -9.16, 21.07], [1.59, -10.08, 22.63], [0.02, -9.16, 25.64], [1.6, -10.09, 27.2], [0.02, -9.16, 28.76], [-4.1, -8.22, 50.24], [0.61, -10.96, 50.24], [-1.12, -9.37, 50.44], [7.95, -4.76, 50.45], [-0.52, -7.35, 49.88], [6.48, -6.27, 49.88], [3.62, -4.39, 49.47], [2.53, -9.65, 49.41], [5.99, -11.35, 49.48], [0.45, -2.28, 49.4], [1.38, -7.38, 48.31], [5.91, -4.39, 48.18], [-2.42, -7.81, 48.15], [7.43, -7.91, 48.3], [1.13, -4.94, 48.02], [5.19, -8.9, 48.03], [2.78, -1.97, 48.21], [3.45, -11.82, 48.24], [-2.75, -6.2, 48.11], [-0.5, -2.04, 48.12], [4.34, -4.91, 48.12], [1.85, -8.94, 48.12], [4.54, -6.53, 47.95], [0.43, -9.71, 47.78], [8.97, -5.92, 47.78], [-1.25, -5.56, 47.93], [2.93, -9.16, 46.89], [3.47, -4.29, 46.88], [0.23, -2.85, 46.89], [5.78, -11.25, 46.89], [6.74, -6.19, 46.33], [-0.45, -7.63, 46.33], [-1.61, -4.17, 45.68], [-4.01, -8.23, 45.68], [0.7, -11.06, 45.68], [3.17, -6.91, 45.68], [0.99, -5.66, 45.69], [2.91, -12.21, 45.68], [-1.91, -9.56, 45.68], [5.74, -8.42, 45.69], [1.93, -3.46, 45.05], [4.31, -10.34, 45.05], [0.95, -8.66, 44.53], [5.07, -5.52, 44.53], [8.31, -6.9, 44.53], [-1.85, -6.51, 44.53], [4.06, -3.24, 43.49], [3.44, -8.38, 43.49], [-0.2, -3.68, 43.49], [5.18, -12.3, 43.49], [-1.32, -9.11, 43.25], [7.56, -4.69, 43.25], [0.42, -6.06, 43.25], [5.82, -7.74, 43.25], [-0.45, -2.09, 43.25], [-2.84, -6.21, 43.26], [1.93, -8.96, 43.25], [4.31, -4.84, 43.25], [2.17, -10.56, 43.01], [2.8, -5.43, 43.02], [6.44, -10.11, 43.01], [1.06, -1.5, 43.01], [5.29, -5.14, 41.97], [1.17, -8.27, 41.98], [-2.07, -6.9, 41.98], [8.09, -7.28, 41.98], [4.31, -10.33, 41.45], [1.93, -3.46, 41.45], [-3.98, -8.28, 40.82], [-1.68, -4.14, 40.81], [3.08, -6.89, 40.82], [0.78, -11.03, 40.81], [-1.39, -9.8, 40.81], [5.25, -8.12, 40.82], [0.49, -5.37, 40.81], [3.37, -12.55, 40.82], [-0.45, -7.58, 40.18], [6.69, -6.21, 40.18], [3.33, -4.53, 39.65], [2.69, -9.64, 39.65], [5.93, -11.02, 39.65], [0.53, -2.39, 39.66], [1.68, -7.37, 38.62], [5.82, -4.26, 38.61], [-2.58, -7.81, 38.62], [7.56, -8.17, 38.62], [1.06, -4.99, 38.38], [5.18, -8.81, 38.38], [2.8, -1.94, 38.38], [3.44, -11.86, 38.38], [-2.83, -6.21, 38.37], [-0.45, -2.09, 38.38], [4.31, -4.84, 38.38], [1.93, -8.96, 38.37], [4.55, -6.43, 38.14], [0.42, -9.55, 38.14], [8.82, -5.99, 38.14], [-1.32, -5.62, 38.14], [2.91, -9.26, 37.1], [3.55, -4.15, 37.11], [0.31, -2.77, 37.11], [5.71, -11.41, 37.1], [6.73, -6.23, 36.55], [-0.44, -7.61, 36.57], [-1.66, -4.22, 35.93], [-4.05, -8.24, 35.89], [0.71, -11.04, 35.91], [3.18, -6.84, 35.92], [0.95, -5.71, 35.99], [2.91, -12.27, 35.95], [-1.87, -9.51, 35.95], [5.77, -8.38, 35.97], [1.9, -3.47, 35.28], [4.31, -10.29, 35.26], [0.92, -8.78, 34.77], [5.17, -5.33, 34.82], [8.38, -6.83, 34.72], [-2.0, -6.65, 34.83], [4.08, -3.14, 33.66], [3.41, -8.22, 33.89], [-0.34, -3.77, 33.9], [5.11, -12.37, 33.65], [-1.32, -9.01, 33.55], [7.5, -4.74, 33.55], [0.43, -6.12, 33.47], [5.84, -7.71, 33.35], [-0.4, -2.17, 33.51], [-2.91, -6.24, 33.52], [2.0, -8.99, 33.53], [4.3, -4.76, 33.55], [2.47, -10.55, 33.35], [2.75, -5.3, 33.55], [6.29, -10.14, 33.4], [1.19, -1.78, 33.35], [5.06, -5.33, 32.24], [1.29, -8.29, 32.26], [-1.99, -6.68, 32.26], [8.19, -7.48, 32.2], [4.31, -10.52, 31.63], [2.15, -3.37, 31.69], [-1.49, -4.33, 31.39], [3.14, -6.88, 31.41], [4.91, -8.45, 31.26], [0.78, -5.04, 31.33]], "relaxed_positions_A": [[-0.0, -7.33, 7.15], [-1.59, -6.42, 8.71], [-0.0, -7.33, 10.26], [-1.59, -6.42, 13.31], [0.0, -7.33, 14.87], [-1.59, -6.42, 16.43], [0.0, -7.33, 19.52], [-1.59, -6.42, 21.07], [0.0, -7.33, 22.63], [-1.57, -6.4, 25.7], [0.02, -7.32, 27.25], [-1.55, -6.4, 28.81], [-1.59, -4.58, 7.15], [6.35, -9.16, 8.71], [-1.59, -4.58, 10.26], [6.35, -9.16, 13.31], [-1.59, -4.58, 14.87], [6.35, -9.16, 16.43], [-1.59, -4.58, 19.52], [6.35, -9.16, 21.07], [-1.59, -4.58, 22.63], [6.36, -9.15, 25.7], [-1.57, -4.56, 27.24], [6.36, -9.14, 28.82], [4.76, -10.08, 7.15], [3.17, -9.16, 8.71], [4.76, -10.08, 10.26], [3.17, -9.16, 13.31], [4.76, -10.08, 14.87], [3.17, -9.16, 16.43], [4.76, -10.08, 19.52], [3.17, -9.16, 21.07], [4.76, -10.08, 22.63], [3.2, -9.16, 25.7], [4.78, -10.06, 27.26], [3.18, -9.16, 28.81], [3.17, -7.33, 7.15], [1.59, -6.42, 8.71], [3.17, -7.33, 10.26], [1.59, -6.42, 13.31], [3.17, -7.33, 14.87], [1.59, -6.42, 16.43], [3.17, -7.33, 19.52], [1.59, -6.42, 21.07], [3.17, -7.33, 22.63], [1.61, -6.41, 25.69], [3.19, -7.32, 27.25], [1.59, -6.39, 28.8], [1.59, -4.58, 7.15], [-0.0, -3.67, 8.71], [1.59, -4.58, 10.26], [0.0, -3.67, 13.31], [1.59, -4.58, 14.87], [0.0, -3.67, 16.43], [1.59, -4.58, 19.52], [0.0, -3.67, 21.07], [1.59, -4.58, 22.63], [0.02, -3.65, 25.68], [1.61, -4.57, 27.24], [0.03, -3.64, 28.78], [-0.0, -1.83, 7.15], [7.93, -6.42, 8.71], [-0.0, -1.83, 10.26], [7.94, -6.42, 13.31], [0.0, -1.83, 14.87], [7.94, -6.42, 16.43], [0.0, -1.83, 19.52], [7.94, -6.42, 21.07], [0.0, -1.83, 22.63], [7.95, -6.4, 25.7], [0.02, -1.81, 27.24], [7.96, -6.41, 28.82], [6.35, -7.33, 7.15], [4.76, -6.42, 8.71], [6.35, -7.33, 10.26], [4.76, -6.42, 13.31], [6.35, -7.33, 14.87], [4.76, -6.42, 16.43], [6.35, -7.33, 19.52], [4.76, -6.42, 21.07], [6.35, -7.33, 22.63], [4.79, -6.41, 25.7], [6.37, -7.32, 27.26], [4.79, -6.41, 28.81], [4.76, -4.58, 7.15], [3.17, -3.67, 8.71], [4.76, -4.58, 10.26], [3.17, -3.67, 13.31], [4.76, -4.58, 14.87], [3.17, -3.67, 16.43], [4.76, -4.58, 19.52], [3.17, -3.67, 21.07], [4.76, -4.58, 22.63], [3.2, -3.65, 25.7], [4.79, -4.57, 27.25], [3.2, -3.66, 28.79], [-1.59, -10.08, 7.15], [1.59, -0.92, 8.71], [-1.59, -10.08, 10.26], [1.59, -0.92, 13.31], [-1.59, -10.08, 14.87], [1.59, -0.92, 16.43], [-1.59, -10.08, 19.52], [1.59, -0.92, 21.07], [-1.59, -10.08, 22.63], [-3.15, -9.14, 25.7], [-1.57, -10.06, 27.25], [-3.15, -9.16, 28.82], [-3.18, -7.33, 7.15], [4.76, -11.91, 8.71], [-3.18, -7.33, 10.26], [4.76, -11.91, 13.31], [-3.17, -7.33, 14.87], [4.76, -11.91, 16.43], [-3.17, -7.33, 19.52], [4.76, -11.91, 21.07], [-3.17, -7.33, 22.63], [4.79, -11.9, 25.72], [-3.15, -7.32, 27.27], [4.78, -11.91, 28.82], [3.17, -12.83, 7.15], [6.35, -3.67, 8.71], [3.17, -12.83, 10.26], [6.35, -3.67, 13.31], [3.17, -12.83, 14.87], [6.35, -3.67, 16.43], [3.17, -12.83, 19.52], [6.35, -3.67, 21.07], [3.17, -12.83, 22.63], [1.61, -11.91, 25.7], [3.19, -12.82, 27.26], [1.61, -11.9, 28.82], [1.59, -10.08, 7.15], [-0.0, -9.16, 8.71], [1.59, -10.08, 10.26], [0.0, -9.16, 13.31], [1.59, -10.08, 14.87], [0.0, -9.16, 16.43], [1.59, -10.08, 19.52], [0.0, -9.16, 21.07], [1.59, -10.08, 22.63], [0.02, -9.15, 25.69], [1.6, -10.07, 27.25], [0.02, -9.15, 28.81], [-4.1, -8.22, 50.23], [0.61, -10.97, 50.22], [-1.12, -9.38, 50.43], [7.94, -4.77, 50.43], [-0.53, -7.35, 49.87], [6.48, -6.27, 49.87], [3.62, -4.4, 49.46], [2.53, -9.65, 49.4], [5.98, -11.36, 49.47], [0.44, -2.28, 49.39], [1.38, -7.39, 48.3], [5.9, -4.4, 48.16], [-2.43, -7.82, 48.13], [7.43, -7.92, 48.29], [1.13, -4.95, 48.01], [5.18, -8.91, 48.02], [2.77, -1.97, 48.2], [3.44, -11.83, 48.23], [-2.76, -6.21, 48.1], [-0.51, -2.04, 48.1], [4.34, -4.92, 48.11], [1.85, -8.95, 48.11], [4.53, -6.53, 47.94], [0.43, -9.72, 47.77], [8.97, -5.93, 47.77], [-1.26, -5.57, 47.92], [2.92, -9.16, 46.88], [3.47, -4.29, 46.87], [0.22, -2.86, 46.87], [5.78, -11.26, 46.87], [6.73, -6.19, 46.32], [-0.45, -7.64, 46.31], [-1.61, -4.18, 45.67], [-4.02, -8.23, 45.67], [0.7, -11.07, 45.67], [3.16, -6.92, 45.67], [0.98, -5.67, 45.68], [2.9, -12.22, 45.67], [-1.91, -9.56, 45.66], [5.73, -8.42, 45.68], [1.92, -3.47, 45.04], [4.31, -10.34, 45.04], [0.95, -8.66, 44.51], [5.06, -5.53, 44.51], [8.31, -6.91, 44.51], [-1.86, -6.52, 44.52], [4.05, -3.25, 43.48], [3.44, -8.38, 43.47], [-0.21, -3.69, 43.48], [5.17, -12.3, 43.48], [-1.33, -9.12, 43.24], [7.56, -4.69, 43.24], [0.41, -6.07, 43.24], [5.81, -7.74, 43.24], [-0.45, -2.09, 43.23], [-2.84, -6.22, 43.24], [1.93, -8.97, 43.24], [4.3, -4.84, 43.23], [2.17, -10.56, 43.0], [2.79, -5.43, 43.0], [6.44, -10.12, 43.0], [1.05, -1.5, 43.0], [5.28, -5.14, 41.96], [1.16, -8.28, 41.97], [-2.08, -6.9, 41.97], [8.08, -7.29, 41.96], [4.31, -10.34, 41.44], [1.92, -3.47, 41.44], [-3.99, -8.28, 40.8], [-1.69, -4.14, 40.8], [3.07, -6.9, 40.8], [0.77, -11.04, 40.8], [-1.4, -9.8, 40.8], [5.24, -8.13, 40.8], [0.48, -5.38, 40.8], [3.37, -12.55, 40.8], [-0.46, -7.59, 40.16], [6.69, -6.22, 40.17], [3.33, -4.54, 39.64], [2.68, -9.65, 39.64], [5.92, -11.03, 39.64], [0.52, -2.39, 39.64], [1.67, -7.37, 38.6], [5.82, -4.26, 38.6], [-2.59, -7.81, 38.6], [7.56, -8.18, 38.6], [1.05, -4.99, 38.36], [5.18, -8.81, 38.36], [2.79, -1.94, 38.36], [3.43, -11.87, 38.37], [-2.84, -6.22, 38.36], [-0.46, -2.09, 38.37], [4.31, -4.84, 38.37], [1.92, -8.97, 38.36], [4.55, -6.44, 38.12], [0.41, -9.56, 38.13], [8.82, -5.99, 38.12], [-1.33, -5.63, 38.13], [2.9, -9.27, 37.09], [3.54, -4.16, 37.09], [0.3, -2.78, 37.09], [5.7, -11.41, 37.09], [6.71, -6.24, 36.58], [-0.45, -7.6, 36.6], [-1.65, -4.21, 35.94], [-4.06, -8.25, 35.92], [0.71, -11.03, 35.94], [3.17, -6.87, 35.93], [0.94, -5.72, 35.95], [2.91, -12.29, 35.92], [-1.87, -9.51, 35.92], [5.76, -8.38, 35.91], [1.89, -3.48, 35.3], [4.31, -10.3, 35.28], [0.94, -8.75, 34.76], [5.17, -5.35, 34.79], [8.37, -6.86, 34.7], [-1.99, -6.64, 34.81], [4.07, -3.15, 33.64], [3.42, -8.25, 33.8], [-0.31, -3.78, 33.81], [5.1, -12.36, 33.62], [-1.32, -9.0, 33.58], [7.48, -4.75, 33.59], [0.43, -6.15, 33.5], [5.86, -7.7, 33.36], [-0.4, -2.16, 33.48], [-2.91, -6.25, 33.5], [1.98, -9.01, 33.51], [4.3, -4.77, 33.53], [2.43, -10.58, 33.35], [2.74, -5.31, 33.53], [6.29, -10.13, 33.37], [1.19, -1.75, 33.34], [5.04, -5.33, 32.21], [1.26, -8.32, 32.23], [-2.0, -6.68, 32.23], [8.2, -7.47, 32.17], [4.31, -10.52, 31.73], [2.16, -3.39, 31.78], [-1.47, -4.33, 31.44], [3.13, -6.89, 31.47], [4.94, -8.46, 31.15], [0.82, -5.1, 31.25]], "largest_force_eV_per_A": 0.023}, "notes_on_the_results": {"warnings": ["Sr₃SiO₅'s bare levels, and so the dipole, are those of its partly filled plane, and may be far from a real surface's. So may the line-up, where the crystals hardly bond."]}, "run_times": ["structure search with the learned potential PET-MAD and D3 (288 atoms): 682 s on 16 vCPUs (AMD EPYC).", "r²SCAN+rVV10 potentials and edges of a bulk crystal in our DFT code, 2 runs (6 to 36 atoms): 5 to 10 s each on 16 vCPUs (AMD EPYC, Intel Xeon).", "HSE06 band edges of a bulk crystal in our DFT code (6 atoms): 6 s on 16 vCPUs (AMD EPYC).", "HSE06 band edges of a bulk crystal in our DFT code (36 atoms): 8 s on 60 vCPUs (AMD EPYC).", "r²SCAN+rVV10 relaxation of a slab in our DFT code, 5 runs (144 to 288 atoms): 86 to 2,155 s each on 16 vCPUs (Intel Xeon).", "r²SCAN+rVV10 single point of a slab in our DFT code, 5 runs (144 to 288 atoms): 89 to 870 s each on 16 vCPUs (Intel Xeon)."]}